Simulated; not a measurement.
{"series": "Local modes of Ga_Al–H_i(-1) across hosts", "what_changes": "the host", "about": "These values are gathered from the members' own records, and the series may have further members that aren't given here. A pair of members is compared in the methods that have both. The methods disagree on it if two put it in opposite orders, each by more than any stated margin, and it's otherwise too close to tell if one is within that margin. Signs are counted likewise. A percentage is null where the mean size is within the margin. Agreement between methods doesn't show that they're right.", "quantities": [{"quantity": "the harmonic wavenumber of the highest local vibrational mode of the defect's light atoms and their neighbours, in cm⁻¹", "methods_and_checks": ["Plane-wave PAW DFT in VASP, by finite displacements, in cells of 64 to 224 sites. Each method relaxes the defect itself, on one fixed lattice. A mode counts as local only outside the host's phonon bands, so a defect with none may still vibrate faster than one whose mode lies in a gap between them. Another method's value is for the mode that is highest in r²SCAN, though it may not be that method's own highest. It's r²SCAN's value times their ratio, which may be from a smaller cell or fewer k-points. A small v is a vacancy. For modes of H, r²SCAN passed a check against 43 measured lines, mostly stretches, in Si, Ge, III–V and II–VI compounds and oxides. Taking the anharmonic fundamental where one is given, it was 3.3% off on average and 12% at worst, and its changes between defects in one host were 15% off, with the right sign in all 61 that were over 3%. Ten of those stretches have only a harmonic value, which was 5% too high on average. With the same anharmonic shifts, HSE06 was about 4% off (mostly too high), PBEsol 6% (mostly too low) and RPBE 3%."], "members": [{"member": "wurtzite AlN", "note": "In r²SCAN it lies 90% above the host's phonon bands. The light atom with the largest share is H (97%), which is nearest to Al at 1.75 Å and Al at 1.75 Å.", "r²SCAN": 1706.0, "HSE06": 1687.0, "PBEsol": 1643.0, "RPBE": 1655.0}, {"member": "α-Al₂O₃", "note": "In r²SCAN it lies 151% above the host's phonon bands. The light atom with the largest share is H (98%), which is nearest to Ga at 1.58 Å and Al at 1.75 Å.", "r²SCAN": 2197.0, "HSE06": 2192.0, "PBEsol": 2138.0, "RPBE": 2163.0}, {"member": "θ-Al₂O₃", "note": "In r²SCAN it lies 117% above the host's phonon bands. The light atom with the largest share is H (98%), which is nearest to Al at 1.61 Å and Al at 1.61 Å.", "r²SCAN": 2072.0, "HSE06": 2039.0, "PBEsol": 1985.0, "RPBE": 2041.0}], "agreement": {"margin": 10.0, "all methods": {"on_each_member's_sign": {"agree": 3, "disagree": 0}, "on_each_pair's_order": {"agree": 3, "disagree": 0}}, "HSE06 against r²SCAN": {"on_each_member's_sign": {"agree": 3, "disagree": 0}, "on_each_pair's_order": {"agree": 3, "disagree": 0}, "mean_difference": -19.0, "mean_absolute_difference_as_percent_of_the_mean_size": 1.0, "mean_absolute_difference_in_changes_between_members_as_percent_of_their_mean_size": 5.7}, "PBEsol against r²SCAN": {"on_each_member's_sign": {"agree": 3, "disagree": 0}, "on_each_pair's_order": {"agree": 3, "disagree": 0}, "mean_difference": -69.7, "mean_absolute_difference_as_percent_of_the_mean_size": 3.5, "mean_absolute_difference_in_changes_between_members_as_percent_of_their_mean_size": 5.7}, "RPBE against r²SCAN": {"on_each_member's_sign": {"agree": 3, "disagree": 0}, "on_each_pair's_order": {"agree": 3, "disagree": 0}, "mean_difference": -38.7, "mean_absolute_difference_as_percent_of_the_mean_size": 1.9, "mean_absolute_difference_in_changes_between_members_as_percent_of_their_mean_size": 4.1}}}]}